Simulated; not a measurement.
{"subject": "Diffusion of Mo along the coincidence interface of Rh(111) with O-terminated α-quartz SiO2(0001)", "series": ["Solutes and the host's own atoms diffusing along the coincidence interface of Rh(111) with O-terminated α-quartz SiO2(0001), in which the moving element changes", "Diffusion of Mo along interfaces of Rh (fcc), in which the liner or cap changes"], "method": "Plane-wave PAW r²SCAN, at a cutoff of 540 eV, with no spin–orbit coupling, zero-point energy, tunnelling or entropy. The periodic cell has 160 sites and one defect, 9.7 Å from its images. Its size is fixed, as are the atoms at its second interface, 14.8 Å away through the Rh and 11.1 Å on the other side. The perfect crystal's cell has 108 sites, and meshes that are about as dense. A learned potential proposed the defect's forms and the hops between them, some of several atoms at once, from 4.5 Å into the Rh, where heights are negative, to 1.0 Å beyond the interface. The guest wasn't tried on the sites of the SiO2 or inside that, where it may lie lower. An optimiser of ours then relaxed on r²SCAN's forces the forms that might be lowest, and the forms and saddles of the lowest routes, aiming at 0.03 eV/Å, on 6 k-points and with a Gaussian smearing of 0.25 eV. Those runs had no spin. It passed by those of the host's hops that the potential, corrected by the case's DFT results, put about 0.3 eV or more under their route's top. Hops in which atoms pass from site to site in a ring round the cell were left out. Each relaxed hop was traced from end to end, in steps that move no atom by more than about 1 Å, so a short one may have no points but its ends and its top. No frequencies were calculated. Each energy is a single point on 28 k-points, with a search for lower electronic states, extrapolated from a smearing of 0.15 eV. There the program solves a few k-points and interpolates to the rest, and the search's trials take a coarser mesh. The other methods are such single points on r²SCAN's deciding structures, on 28 k-points, scaled to their own volume of Rh: PBEsol (510 eV, lengths × 0.9943) and RPBE (510 eV, lengths × 1.0142). Lengths, charges and moments are r²SCAN's. A route is a chain of hops that carries Mo on without end, at least partly along the named direction, and its migration barrier is its highest point over that defect's lowest form. A guest and its vacancy or extra atom travel together, within about half the cell's width, so routes on which they part are left out. Each activation energy counts from the lowest state in its own cell, so where the interface binds the mover it can have a higher one than the crystal and still carry more. An activation energy adds the cost of forming that defect from the lowest state of Mo in the same cell, with the host's atoms taken from or given to the perfect crystal.", "known_errors": "In random cases without a gap, a second search, twice as hard and on another potential, changed the easiest direction's value by 0.03 eV on average (2% of the mean value), and by over 0.1 eV in 4 of 32, and the other direction's by 0.02 eV on average (1% of the mean value), and by over 0.1 eV in 3 of 32. In tests, mostly of metals' grain boundaries, a new search in a cell of about twice the area changed the easiest direction's value by 0.15 eV on average (8% of the mean value), and by over 0.1 eV in 7 of 12, and the other direction's by 0.13 eV on average (6% of the mean value), and by over 0.1 eV in 3 of 11. One ordered boundary or interface at 0 K isn't a real one, which is more disordered and has many routes.", "lab_check": "This sort missed its lab check, of activation energies along wires' interfaces. Differences between liners or caps were off by 0.39 eV, or 128% of their measured size. Real liners and caps are often amorphous, and ours are crystals.", "clean_interface": {"method": "r²SCAN", "surface_cells_of_wire_and_partner": [13, 4], "angle_between_their_shortest_lattice_vectors_deg": 13.9, "wire_strain_percent": 0, "partner_principal_strains_percent": [-1.5, -1.5], "wire_thickness_A": 14.8, "partner_thickness_A": 11.1, "wire_atoms_in_a_full_layer": 13, "wire_atoms_added_at_the_interface": 1, "wires_outer_layers": [{"atoms": 1, "spacing_from_the_partners_first_layer_A": -0.61}, {"atoms": 13, "spacing_from_the_partners_first_layer_A": 1.71}], "pairs_across_the_interface": {"Rh-O": {"shortest_A": 1.97, "within_2.5_A": {"pairs_per_nm2": 20.9, "mean_A": 2.13}}, "Rh-Si": {"shortest_A": 2.73, "within_3.04_A": {"pairs_per_nm2": 3.7, "mean_A": 2.9}}}, "work_of_parting_one_layer_within_the_wire_J_m2": 4.72, "found_by": "learned potentials' searches over translations and the number of the wire's atoms, with the lowest forms relaxed in r²SCAN. The orientation and termination were chosen, and the interface was kept sharp."}, "doubts": ["Some of these results are doubtful; see the notes after them."], "in_the_perfect_crystal": [{"defect": "Mo on a site", "searched": {"PET-MAD": {"starts": 5, "forms": 1}, "r²SCAN": {"forms": 1}}, "forms": [{"form": "A", "Mo": {"neighbours_A": {"Rh": [2.67, 2.67, 2.67, 2.67, 2.67, 2.67, 2.67, 2.67, 2.67, 2.67, 2.67, 2.67]}, "next_atom_beyond_those_A": 3.8, "Voronoi_volume_A3": 13.5, "from_the_nearest_Rh_site_A": 0.0, "Bader_charge_e": 1.08}, "over_the_lowest_form_eV": {"r²SCAN": 0.0}}], "lowest_form_over_the_lowest_state_of_Mo_here_eV": {"r²SCAN": 0.0, "PBEsol": 0.0, "RPBE": 0.0}}, {"defect": "Mo in place of Rh, with one Rh vacancy", "searched": {"PET-MAD": {"starts": 20, "forms": 6, "paths": 12}, "r²SCAN": {"forms": 3, "paths": 2}}, "forms": [{"form": "A", "Mo": {"neighbours_A": {"Rh": [2.65, 2.65, 2.65, 2.65, 2.67, 2.67, 2.68, 2.69, 2.69, 2.69, 2.69, 2.72]}, "next_atom_beyond_those_A": 3.77, "Voronoi_volume_A3": 13.5, "from_the_nearest_Rh_site_A": 0.04, "Bader_charge_e": 1.09}, "emptiest_Rh_site_before_it_was_emptied": {"neighbours_A": {"Rh": [2.69, 2.69, 2.69, 2.69, 2.69, 2.69, 2.69, 2.69, 2.69, 2.69, 2.69, 2.69]}, "next_atom_beyond_those_A": 3.8, "Voronoi_volume_A3": 13.7}, "nearest_atom_to_that_site_now_A": 2.64, "Mo_to_that_A": 5.33, "over_the_lowest_form_eV": {"r²SCAN": 0.0}}, {"form": "B", "Mo": {"neighbours_A": {"Rh": [2.67, 2.67, 2.67, 2.67, 2.67, 2.67, 2.67, 2.67, 2.67, 2.67, 2.67, 2.68]}, "next_atom_beyond_those_A": 3.8, "Voronoi_volume_A3": 13.5, "from_the_nearest_Rh_site_A": 0.0, "Bader_charge_e": 1.09}, "emptiest_Rh_site_before_it_was_emptied": {"neighbours_A": {"Rh": [2.69, 2.69, 2.69, 2.69, 2.69, 2.69, 2.69, 2.69, 2.69, 2.69, 2.69, 2.69]}, "next_atom_beyond_those_A": 3.8, "Voronoi_volume_A3": 13.7}, "nearest_atom_to_that_site_now_A": 2.63, "Mo_to_that_A": 7.11, "over_the_lowest_form_eV": {"r²SCAN": 0.04}}, {"form": "C", "Mo": {"neighbours_A": {"Rh": [2.62, 2.62, 2.62, 2.62, 2.67, 2.67, 2.68, 2.7, 2.7, 2.7, 2.7]}, "next_atom_beyond_those_A": 3.74, "Voronoi_volume_A3": 14.3, "from_the_nearest_Rh_site_A": 0.05, "Bader_charge_e": 1.08}, "emptiest_Rh_site_before_it_was_emptied": {"neighbours_A": {"Rh": [2.69, 2.69, 2.69, 2.69, 2.69, 2.69, 2.69, 2.69, 2.69, 2.69, 2.69, 2.69]}, "next_atom_beyond_those_A": 3.8, "Voronoi_volume_A3": 13.7}, "nearest_atom_to_that_site_now_A": 2.63, "Mo_to_that_A": 2.64, "over_the_lowest_form_eV": {"r²SCAN": 0.15}}], "lowest_form_over_the_lowest_state_of_Mo_here_eV": {"r²SCAN": 1.73, "PBEsol": 1.97, "RPBE": 1.63}, "main_hops": [{"hop": 1, "between_forms": ["C", "C"], "atoms_that_move_A": [["Mo", 2.59]], "Mo_at_the_top": {"neighbours_A": {"Rh": [2.42, 2.42, 2.42, 2.43, 2.91, 2.91, 2.93, 2.93]}, "next_atom_beyond_those_A": 3.53, "Voronoi_volume_A3": 16.9, "Bader_charge_e": 1.09}, "top_over_its_two_ends_eV": {"r²SCAN": [2.05, 2.05]}, "top_over_the_lowest_form_eV": {"r²SCAN": 2.2}}], "lowest_route_in_any_direction": {"hops_in_a_repeat": 4, "repeat_A": 2.69, "highest_hop": 1, "migration_barrier_eV": {"r²SCAN": 2.2, "PBEsol": 2.26, "RPBE": 2.06}}}, {"defect": "Mo as an interstitial, or on a site beside an interstitial Rh atom", "not_calculated": "The learned potential put this defect's forms, and any routes that it found, over 1 eV above another's."}], "at_the_interface": [{"defect": "Mo on a site", "searched": {"PET-MAD": {"starts": 42, "forms": 26}, "r²SCAN": {"forms": 1}}, "forms": [{"form": "A", "Mo": {"height_A": -0.69, "neighbours_A": {"O": [2.02, 2.04]}, "next_atom_beyond_those_A": 2.64, "Voronoi_volume_A3": 12.5, "from_the_nearest_Rh_site_A": 0.14, "Bader_charge_e": 1.45}, "over_the_lowest_form_eV": {"r²SCAN": 0.0}}], "lowest_form_over_the_lowest_state_of_Mo_here_eV": {"r²SCAN": 0.0, "PBEsol": 0.02, "RPBE": 0.31}}, {"defect": "Mo in place of Rh, with one Rh vacancy", "searched": {"PET-MAD": {"starts": 292, "forms": 324, "paths": 361}, "r²SCAN": {"forms": 23, "paths": 16, "further_tops_looked_at": 11}}, "forms": [{"form": "A", "Mo": {"height_A": -0.86, "neighbours_A": {"O": [2.04, 2.07]}, "next_atom_beyond_those_A": 2.61, "Voronoi_volume_A3": 12.3, "from_the_nearest_Rh_site_A": 0.23, "Bader_charge_e": 1.41}, "emptiest_Rh_site_before_it_was_emptied": {"height_A": 1.38, "neighbours_A": {"O": [1.97, 2.06, 2.07, 2.1]}, "next_atom_beyond_those_A": 2.46, "Voronoi_volume_A3": 12.4}, "nearest_atom_to_that_site_now_A": 1.6, "Mo_to_that_A": 3.31, "host_atoms_well_off_their_sites": 1, "over_the_lowest_form_eV": {"r²SCAN": 0.0}}, {"form": "B", "Mo": {"height_A": -0.87, "neighbours_A": {"O": [2.04, 2.08]}, "next_atom_beyond_those_A": 2.6, "Voronoi_volume_A3": 12.2, "from_the_nearest_Rh_site_A": 0.19, "Bader_charge_e": 1.41}, "emptiest_Rh_site_before_it_was_emptied": {"height_A": 1.38, "neighbours_A": {"O": [1.97, 2.06, 2.07, 2.1]}, "next_atom_beyond_those_A": 2.46, "Voronoi_volume_A3": 12.4}, "nearest_atom_to_that_site_now_A": 1.55, "Mo_to_that_A": 3.32, "over_the_lowest_form_eV": {"r²SCAN": 0.04}}, {"form": "C", "Mo": {"height_A": -0.9, "neighbours_A": {"O": [2.0, 2.28], "Rh": [2.57, 2.58, 2.64, 2.64, 2.68, 2.68, 2.69, 2.71]}, "next_atom_beyond_those_A": 3.22, "Voronoi_volume_A3": 12.8, "from_the_nearest_Rh_site_A": 0.21, "Bader_charge_e": 1.4}, "emptiest_Rh_site_before_it_was_emptied": {"height_A": -1.03, "neighbours_A": {"O": [2.17, 2.79], "Rh": [2.56, 2.61, 2.63, 2.64, 2.65, 2.68, 2.69, 2.71, 2.79], "Si": [3.04]}, "next_atom_beyond_those_A": 3.39, "Voronoi_volume_A3": 13.6}, "nearest_atom_to_that_site_now_A": 2.45, "Mo_to_that_A": 2.89, "host_atoms_well_off_their_sites": 1, "over_the_lowest_form_eV": {"r²SCAN": 0.55}}, {"form": "D", "Mo": {"height_A": -0.93, "neighbours_A": {"O": [2.05, 2.15]}, "next_atom_beyond_those_A": 2.52, "Voronoi_volume_A3": 13.0, "from_the_nearest_Rh_site_A": 0.24, "Bader_charge_e": 1.36}, "emptiest_Rh_site_before_it_was_emptied": {"height_A": -1.0, "neighbours_A": {"O": [2.17]}, "next_atom_beyond_those_A": 2.61, "Voronoi_volume_A3": 13.4}, "nearest_atom_to_that_site_now_A": 2.13, "Mo_to_that_A": 2.51, "host_atoms_well_off_their_sites": 1, "over_the_lowest_form_eV": {"r²SCAN": 0.59}}, {"form": "E", "Mo": {"height_A": -0.93, "neighbours_A": {"O": [2.11, 2.18]}, "next_atom_beyond_those_A": 2.58, "Voronoi_volume_A3": 12.8, "from_the_nearest_Rh_site_A": 0.19, "Bader_charge_e": 1.35}, "emptiest_Rh_site_before_it_was_emptied": {"height_A": -0.73, "neighbours_A": {"O": [2.08, 2.11]}, "next_atom_beyond_those_A": 2.65, "Voronoi_volume_A3": 13.0}, "nearest_atom_to_that_site_now_A": 1.98, "Mo_to_that_A": 2.72, "host_atoms_well_off_their_sites": 1, "over_the_lowest_form_eV": {"r²SCAN": 1.16}}], "lowest_form_over_the_lowest_state_of_Mo_here_eV": {"r²SCAN": 0.43, "PBEsol": 0.0, "RPBE": 0.0}, "main_hops": [{"hop": 1, "between_forms": ["D", "C"], "atoms_that_move_A": [["Mo", 2.68]], "Mo_at_the_top": {"height_A": -1.26, "neighbours_A": {"O": [1.99], "Rh": [2.39, 2.4, 2.44, 2.49, 2.61]}, "next_atom_beyond_those_A": 2.95, "Voronoi_volume_A3": 15.0, "Bader_charge_e": 1.27}, "top_over_its_two_ends_eV": {"r²SCAN": [1.76, 1.8]}, "top_over_the_lowest_form_eV": {"r²SCAN": 2.35}}, {"hop": 2, "between_forms": ["E", "D"], "atoms_that_move_A": [["Rh", 2.73]], "Rh_at_the_top": {"height_A": -1.09, "neighbours_A": {"O": [2.12], "Mo": [2.37], "Rh": [2.39, 2.55, 2.65, 2.79]}, "next_atom_beyond_those_A": 3.0, "Voronoi_volume_A3": 16.5, "Bader_charge_e": 0.19}, "top_over_its_two_ends_eV": {"r²SCAN": [1.4, 1.98]}, "top_over_the_lowest_form_eV": {"r²SCAN": 2.57}}], "lowest_route_along_[-101]": {"hops_in_a_repeat": 22, "repeat_A": {"[-101]": 9.41, "[1-21]": 2.33}, "highest_hop": 2, "migration_barrier_eV": {"r²SCAN": 2.57, "PBEsol": 3.16, "RPBE": 2.77}}, "lowest_route_along_[1-21]": {"hops_in_a_repeat": 22, "repeat_A": {"[-101]": 9.41, "[1-21]": 2.33}, "highest_hop": 2, "migration_barrier_eV": {"r²SCAN": 2.57, "PBEsol": 3.16, "RPBE": 2.77}}}, {"defect": "Mo as an interstitial, or on a site beside an interstitial Rh atom", "searched": {"PET-MAD": {"starts": 319, "forms": 135, "paths": 448}, "r²SCAN": {"forms": 13, "paths": 10, "further_tops_looked_at": 11}}, "forms": [{"form": "A", "Mo": {"height_A": 0.75, "neighbours_A": {"O": [1.87, 1.96, 2.34], "Rh": [2.25, 2.29]}, "next_atom_beyond_those_A": 2.8, "Voronoi_volume_A3": 11.9, "from_the_nearest_Rh_site_A": 2.11, "Bader_charge_e": 1.68}, "host_atoms_well_off_their_sites": 2, "over_the_lowest_form_eV": {"r²SCAN": 0.0}}, {"form": "B", "Mo": {"height_A": -0.61, "neighbours_A": {"O": [2.04, 2.05]}, "next_atom_beyond_those_A": 2.64, "Voronoi_volume_A3": 12.9, "from_the_nearest_Rh_site_A": 0.14, "Bader_charge_e": 1.42}, "Rh_atom_farthest_off_a_site": {"height_A": 1.04, "neighbours_A": {"O": [2.0, 2.01]}, "next_atom_beyond_those_A": 2.24, "Voronoi_volume_A3": 13.1, "from_the_nearest_Rh_site_A": 2.25}, "Mo_to_that_A": 3.1, "host_atoms_well_off_their_sites": 2, "over_the_lowest_form_eV": {"r²SCAN": 0.05}}, {"form": "C", "Mo": {"height_A": 0.73, "neighbours_A": {"O": [1.87, 2.12, 2.15], "Rh": [2.23, 2.34]}, "next_atom_beyond_those_A": 2.65, "Voronoi_volume_A3": 11.0, "from_the_nearest_Rh_site_A": 2.07, "Bader_charge_e": 1.74}, "host_atoms_well_off_their_sites": 2, "over_the_lowest_form_eV": {"r²SCAN": 0.73}}, {"form": "D", "Mo": {"height_A": 0.78, "neighbours_A": {"O": [1.88, 2.02, 2.03, 2.19], "Rh": [2.21]}, "next_atom_beyond_those_A": 2.63, "Voronoi_volume_A3": 10.6, "from_the_nearest_Rh_site_A": 2.0, "Bader_charge_e": 1.83, "moment_muB": 0.52}, "host_atoms_well_off_their_sites": 2, "over_the_lowest_form_eV": {"r²SCAN": 1.12}}], "main_hops": [{"hop": 1, "between_forms": ["C", "D"], "atoms_that_move_A": [["Mo", 2.43], ["O", 0.82]], "Mo_at_the_top": {"height_A": 0.99, "neighbours_A": {"O": [1.91, 1.97, 2.08, 2.12], "Rh": [2.18]}, "next_atom_beyond_those_A": 2.63, "Voronoi_volume_A3": 9.9, "Bader_charge_e": 1.98, "moment_muB": 0.71}, "top_over_its_two_ends_eV": {"r²SCAN": [1.14, 0.75]}, "top_over_the_lowest_form_eV": {"r²SCAN": 1.87}}], "lowest_route_along_[-101]": {"highest_hop": 1, "migration_barrier_eV": {"r²SCAN": 1.87, "PBEsol": 1.86, "RPBE": 2.04}}, "lowest_route_along_[1-21]": {"highest_hop": 1, "migration_barrier_eV": {"r²SCAN": 1.87, "PBEsol": 1.86, "RPBE": 2.04}}}], "result": {"in the perfect crystal": {"carried_in_r²SCAN_by": "Mo in place of Rh, with one Rh vacancy", "activation_energy_eV": {"r²SCAN": 3.93, "PBEsol": 4.23, "RPBE": 3.69}}, "along [-101]": {"carried_in_r²SCAN_by": "Mo as an interstitial, or on a site beside an interstitial Rh atom", "activation_energy_eV": {"r²SCAN": 2.77, "PBEsol": 3.14, "RPBE": 2.77}}, "along [1-21]": {"carried_in_r²SCAN_by": "Mo as an interstitial, or on a site beside an interstitial Rh atom", "activation_energy_eV": {"r²SCAN": 2.77, "PBEsol": 3.14, "RPBE": 2.77}}, "segregation_energy_eV_negative_if_bound": {"r²SCAN": -1.08, "PBEsol": -1.08, "RPBE": -1.3}, "easiest_top_over_the_lowest_state_in_the_perfect_crystal_eV": {"r²SCAN": 1.69, "PBEsol": 2.05, "RPBE": 1.47}, "easiest_direction_less_the_perfect_crystal_eV": {"r²SCAN": -1.16, "PBEsol": -1.1, "RPBE": -0.92}, "agreement": "The methods agree on the sign. In r²SCAN, PBEsol and RPBE the activation energy is lower along the interface. They span 0.24 eV, or 21% of the largest.", "with_the_segregation_energy_counted": {"about": "That difference plus the segregation energy is the change in the activation energy of the flux of Mo, while it's dilute and in equilibrium with the perfect crystal. A strongly bound one soon fills its sites, and then gains less.", "easiest_direction_less_the_perfect_crystal_eV": {"r²SCAN": -2.24, "PBEsol": -2.18, "RPBE": -2.22}, "agreement": "The methods agree on the sign. In r²SCAN, PBEsol and RPBE that flux has a lower activation energy along the interface. They span 0.06 eV, or 3% of the largest."}, "log10_rates": {"about": "The common logarithm of (kT/h) exp(−E/kT), per second, with that activation energy as E. The prefactor is assumed, and entropies and correlation are left out, so it may be off by a few powers of ten.", "at_100_C": {"easiest direction": {"r²SCAN": -24.5, "PBEsol": -29.5, "RPBE": -24.5, "spread": 5.0}, "perfect crystal": {"r²SCAN": -40.2, "PBEsol": -44.2, "RPBE": -36.9, "spread": 7.3}}, "at_400_C": {"easiest direction": {"r²SCAN": -7.6, "PBEsol": -10.4, "RPBE": -7.6, "spread": 2.8}, "perfect crystal": {"r²SCAN": -16.3, "PBEsol": -18.5, "RPBE": -14.5, "spread": 4.0}}}}, "structures": {"of": "Mo as an interstitial, or on a site beside an interstitial Rh atom, at the interface, relaxed in r²SCAN", "cell_A": [[9.4058, 2.3273, 0.0], [-6.7184, 6.982, 0.0], [1.2485, 0.1723, 25.9086]], "interface_at_z_A": 12.95, "symbols": "Si Si Si Si O O O O O O O O Rh Rh Rh Rh Rh Rh Rh Rh Rh Rh Rh Rh Rh O O O O O O O O Si Si Si Si O O O O O O O O Si Si Si Si O O O O O O O O Si Si Si Si O O O O O O O O Si Si Si Si O O O O O O O O Rh Rh Rh Rh Rh Rh Rh Rh Rh Rh Rh Rh Rh Rh Rh Rh Rh Rh Rh Rh Rh Rh Rh Rh Rh Rh Rh Rh Rh Rh Rh Rh Rh Rh Rh Rh Rh Rh Rh Rh Rh Rh Rh Rh Rh Rh Rh Rh Rh Rh Rh Rh Rh Rh Rh Rh Rh Rh Rh Rh Rh Rh Rh Rh Rh Rh Rh Rh Rh Rh Rh Rh Rh Rh Rh Rh Rh Rh Rh Mo", "lowest_form_A": [[6.76, 2.8, 22.11], [3.54, 5.82, 22.06], [2.09, 1.31, 22.21], [-1.37, 5.14, 22.06], [6.55, 1.61, 23.21], [3.37, 4.38, 22.75], [-4.51, 6.91, 23.08], [-1.42, 3.8, 22.94], [-1.53, 6.42, 23.09], [1.36, 2.38, 23.24], [3.61, 6.9, 23.31], [6.4, 4.16, 22.87], [-2.98, 6.44, 24.56], [2.43, 1.87, 24.94], [1.06, 4.14, 24.84], [-0.33, 6.39, 24.82], [5.12, 1.81, 24.82], [3.71, 4.15, 24.73], [2.33, 6.46, 24.86], [1.05, 8.77, 24.84], [6.4, 4.16, 24.82], [5.03, 6.44, 24.83], [3.72, 8.83, 24.82], [-0.25, 1.8, 24.83], [-1.66, 4.07, 24.86], [5.11, 1.41, 13.7], [1.34, 3.94, 14.72], [9.4, 1.54, 14.04], [5.63, 5.93, 13.71], [0.46, 6.48, 14.12], [3.91, 3.71, 13.7], [-3.65, 6.21, 14.32], [8.16, 3.95, 14.13], [1.23, 5.51, 15.16], [4.43, 2.56, 14.7], [-3.52, 4.67, 14.87], [8.93, 2.72, 14.96], [5.6, 3.14, 15.66], [2.7, 6.06, 15.44], [0.75, 1.38, 15.53], [-1.88, 4.72, 15.38], [0.37, 5.37, 16.54], [3.34, 1.8, 15.62], [5.13, 6.52, 16.21], [8.04, 2.26, 16.21], [6.57, 2.54, 16.81], [3.65, 6.12, 16.73], [2.05, 1.48, 16.53], [-1.1, 4.78, 16.86], [-0.74, 8.12, 17.3], [3.56, 4.71, 17.49], [-4.68, 7.07, 17.34], [-1.17, 3.28, 17.4], [-1.72, 5.81, 17.93], [1.89, 2.67, 17.61], [3.15, 7.28, 17.72], [6.67, 3.58, 18.03], [-1.09, 7.18, 18.57], [2.61, 3.84, 18.47], [3.83, 8.56, 18.42], [7.34, 4.93, 18.58], [-2.26, 7.86, 19.42], [1.43, 4.69, 19.14], [9.32, 2.43, 19.02], [6.15, 5.93, 18.98], [0.24, 6.96, 19.46], [3.55, 3.3, 19.65], [4.79, 8.08, 19.61], [-1.11, 2.33, 19.85], [1.05, 5.8, 20.26], [4.34, 2.14, 20.42], [5.69, 6.89, 20.19], [9.11, 3.34, 20.34], [5.82, 2.63, 20.81], [2.37, 6.31, 21.02], [1.19, 1.33, 20.87], [-2.45, 5.27, 20.88], [0.09, 5.17, 21.37], [3.58, 1.69, 21.76], [4.91, 5.98, 21.24], [8.28, 2.66, 21.54], [-2.92, 5.52, 1.04], [2.51, 0.86, 1.03], [1.16, 3.2, 1.1], [-0.21, 5.52, 1.02], [-1.54, 7.83, 1.11], [3.83, 3.2, 1.03], [2.48, 5.51, 1.1], [1.16, 7.86, 1.04], [6.52, 3.21, 1.03], [5.14, 5.52, 1.04], [3.85, 7.85, 1.05], [-0.19, 0.85, 1.09], [-1.56, 3.2, 1.09], [-1.55, 4.72, 3.25], [-2.88, 7.05, 3.27], [2.49, 2.4, 3.24], [1.14, 4.73, 3.25], [-0.2, 7.04, 3.24], [5.18, 2.39, 3.26], [3.84, 4.72, 3.24], [2.49, 7.05, 3.27], [7.86, 2.39, 3.23], [6.53, 4.72, 3.25], [-4.23, 4.74, 3.22], [-5.57, 7.05, 3.24], [-0.2, 2.4, 3.25], [-0.2, 3.95, 5.43], [-1.54, 6.27, 5.43], [3.84, 1.62, 5.44], [2.5, 3.94, 5.43], [1.16, 6.28, 5.44], [6.52, 1.62, 5.44], [5.18, 3.94, 5.44], [3.84, 6.27, 5.44], [2.5, 8.6, 5.44], [7.87, 3.94, 5.43], [-2.89, 3.94, 5.43], [-4.23, 6.27, 5.44], [1.15, 1.62, 5.44], [1.15, 3.18, 7.63], [-0.18, 5.5, 7.6], [-1.53, 7.82, 7.64], [3.84, 3.17, 7.62], [2.5, 5.5, 7.65], [1.17, 7.82, 7.64], [6.54, 3.16, 7.64], [5.19, 5.5, 7.62], [3.83, 7.81, 7.63], [-0.19, 0.84, 7.63], [-1.53, 3.16, 7.62], [-2.89, 5.5, 7.6], [2.48, 0.84, 7.63], [2.5, 2.38, 9.81], [1.18, 4.7, 9.84], [-0.19, 7.02, 9.78], [5.19, 2.39, 9.76], [3.84, 4.73, 9.78], [2.49, 7.03, 9.9], [7.88, 2.35, 9.86], [6.53, 4.68, 9.83], [5.18, 7.05, 9.8], [-5.56, 7.02, 9.85], [-0.19, 2.37, 9.79], [-1.58, 4.7, 9.74], [-2.9, 7.03, 9.78], [3.87, 1.58, 11.88], [2.54, 3.96, 12.02], [1.12, 6.29, 12.06], [6.52, 1.62, 11.96], [5.17, 3.95, 11.92], [3.86, 6.29, 11.98], [2.52, 8.59, 12.03], [7.82, 3.9, 11.99], [-2.88, 3.92, 11.91], [-4.2, 6.28, 12.09], [1.27, 1.56, 12.02], [-0.23, 4.05, 11.92], [-1.56, 6.22, 11.87], [-1.6, 6.52, 14.34], [0.29, 2.77, 13.7]], "top_of_the_easiest_route_A": [[6.76, 2.8, 22.11], [3.54, 5.82, 22.06], [2.09, 1.31, 22.21], [-1.37, 5.14, 22.06], [6.55, 1.61, 23.21], [3.37, 4.38, 22.75], [-4.51, 6.91, 23.08], [-1.42, 3.8, 22.94], [-1.53, 6.42, 23.09], [1.36, 2.38, 23.24], [3.61, 6.9, 23.31], [6.4, 4.16, 22.87], [-2.98, 6.44, 24.56], [2.43, 1.87, 24.94], [1.06, 4.14, 24.84], [-0.33, 6.39, 24.82], [5.12, 1.81, 24.82], [3.71, 4.15, 24.73], [2.33, 6.46, 24.86], [1.05, 8.77, 24.84], [6.4, 4.16, 24.82], [5.03, 6.44, 24.83], [3.72, 8.83, 24.82], [-0.25, 1.8, 24.83], [-1.66, 4.07, 24.86], [5.04, 1.57, 13.74], [1.98, 4.36, 13.99], [10.42, 1.07, 14.46], [5.85, 6.54, 13.96], [0.56, 6.6, 14.14], [4.49, 4.11, 14.12], [-3.36, 6.67, 15.16], [9.0, 3.09, 13.49], [1.34, 5.44, 14.96], [4.8, 2.71, 14.9], [-3.33, 5.09, 15.33], [9.69, 2.48, 14.85], [6.2, 3.04, 15.59], [2.78, 6.04, 15.61], [1.24, 1.37, 15.37], [-1.71, 4.83, 15.55], [0.67, 4.95, 16.33], [3.72, 2.17, 15.97], [5.21, 6.55, 16.4], [8.6, 2.28, 16.06], [7.16, 2.49, 16.74], [3.72, 6.19, 16.96], [2.32, 1.55, 16.56], [-0.8, 4.74, 16.92], [-0.15, 8.05, 17.26], [3.64, 4.78, 17.68], [-4.54, 7.18, 17.49], [-1.02, 3.29, 17.52], [-1.3, 5.87, 17.95], [1.92, 2.72, 17.62], [3.18, 7.41, 17.8], [6.99, 3.52, 17.97], [-0.81, 7.31, 18.53], [2.58, 3.87, 18.53], [3.91, 8.69, 18.5], [7.42, 4.93, 18.62], [-2.09, 8.06, 19.16], [1.38, 4.78, 19.11], [9.36, 2.51, 19.05], [6.18, 5.9, 18.97], [0.32, 7.11, 19.65], [3.44, 3.32, 19.76], [4.83, 8.09, 19.67], [-1.13, 2.37, 19.97], [1.06, 5.83, 20.31], [4.36, 2.15, 20.37], [5.72, 6.86, 20.2], [9.1, 3.38, 20.4], [5.8, 2.67, 20.81], [2.4, 6.31, 21.02], [1.18, 1.37, 20.89], [-2.41, 5.24, 20.85], [0.11, 5.17, 21.4], [3.59, 1.55, 21.66], [4.92, 5.96, 21.24], [8.28, 2.63, 21.56], [-2.96, 5.53, 1.03], [2.47, 0.88, 1.03], [1.11, 3.22, 1.1], [-0.25, 5.53, 1.02], [-1.58, 7.84, 1.1], [3.78, 3.21, 1.01], [2.44, 5.53, 1.1], [1.12, 7.88, 1.04], [6.49, 3.22, 1.02], [5.11, 5.54, 1.04], [3.8, 7.86, 1.05], [-0.23, 0.86, 1.09], [-1.6, 3.21, 1.09], [-1.64, 4.74, 3.25], [-2.96, 7.08, 3.25], [2.41, 2.42, 3.23], [1.06, 4.75, 3.24], [-0.29, 7.07, 3.24], [5.1, 2.42, 3.24], [3.75, 4.74, 3.22], [2.4, 7.07, 3.26], [7.78, 2.42, 3.22], [6.44, 4.74, 3.24], [-4.32, 4.76, 3.22], [-5.66, 7.08, 3.23], [-0.28, 2.42, 3.24], [-0.32, 3.98, 5.42], [-1.67, 6.31, 5.44], [3.71, 1.65, 5.43], [2.37, 3.98, 5.41], [1.03, 6.31, 5.42], [6.4, 1.66, 5.42], [5.05, 3.98, 5.41], [3.71, 6.3, 5.42], [2.37, 8.64, 5.42], [7.74, 3.98, 5.42], [-3.02, 3.98, 5.43], [-4.35, 6.3, 5.42], [1.03, 1.65, 5.42], [0.99, 3.22, 7.62], [-0.35, 5.54, 7.61], [-1.72, 7.87, 7.62], [3.67, 3.2, 7.6], [2.33, 5.53, 7.61], [0.96, 7.89, 7.59], [6.35, 3.22, 7.62], [5.02, 5.54, 7.61], [3.67, 7.87, 7.6], [-0.36, 0.9, 7.6], [-1.7, 3.21, 7.62], [-3.03, 5.54, 7.62], [2.33, 0.88, 7.61], [2.28, 2.43, 9.87], [0.95, 4.8, 9.8], [-0.41, 7.11, 9.78], [4.96, 2.46, 9.76], [3.62, 4.76, 9.76], [2.25, 7.13, 9.75], [7.64, 2.44, 9.78], [6.32, 4.77, 9.85], [4.97, 7.1, 9.75], [-5.77, 7.09, 9.74], [-0.39, 2.45, 9.77], [-1.74, 4.78, 9.79], [-3.09, 7.1, 9.8], [3.61, 1.69, 11.96], [2.17, 3.98, 11.97], [0.87, 6.38, 11.98], [6.27, 1.73, 11.92], [4.97, 4.05, 11.98], [3.48, 6.36, 11.86], [2.25, 8.66, 11.88], [7.64, 4.02, 11.95], [-3.06, 4.04, 11.93], [-4.45, 6.36, 11.91], [0.94, 1.66, 11.96], [-0.44, 4.02, 11.91], [-1.76, 6.31, 11.97], [-1.46, 6.7, 14.51], [-5.39, 3.69, 13.94]]}, "notes_on_the_results": {"doubts": ["For Mo as an interstitial, or on a site beside an interstitial Rh atom, at the interface: at its highest point in either direction the two sides have sheared by 0.5 Å, which one defect couldn't do to a wide interface, so that barrier may depend on the cell's width.", "For Mo as an interstitial, or on a site beside an interstitial Rh atom, at the interface: the host can rebuild around it into a structure that is 0.23 eV lower in r²SCAN, at the relaxations' settings. That was set aside, so its forms here are only metastable, and a route through rebuilt ones might have a lower top.", "For Mo as an interstitial, or on a site beside an interstitial Rh atom, at the interface: the final single point at its highest point along [-101] is magnetic, which lowers it by 0.08 eV in r²SCAN, and it wasn't relaxed in that state.", "For Mo as an interstitial, or on a site beside an interstitial Rh atom, at the interface: the final single point at its highest point along [1-21] is magnetic, which lowers it by 0.08 eV in r²SCAN, and it wasn't relaxed in that state."]}, "run_times": ["search for forms and paths on the learned potential PET-MAD, 24 runs (107 to 161 atoms): 2 to 2,682 s each on 8 vCPUs (AMD EPYC, Intel Xeon).", "search for forms and paths on the learned potential PET-MAD, 2 runs (159 to 161 atoms): 7,442 to 10,375 s each on 16 vCPUs (AMD EPYC).", "force constants on the learned potential PET-MAD, from which DFT's optimiser starts, 20 runs (159 to 161 atoms): 67 to 278 s each on 8 vCPUs (AMD EPYC, Intel Xeon).", "r²SCAN relaxations of forms, paths and saddles in the DFT code, 29 runs (159 to 161 atoms): 14 to 314 s each on one H100.", "r²SCAN single point, with a search for lower electronic states, in the DFT code, 19 runs (107 to 161 atoms): 40 to 96 s each on one H100.", "PBEsol stresses of the perfect crystal, for its lattice, in the DFT code (1 atoms): 6 s on 16 vCPUs (AMD EPYC).", "PBEsol single point, with a search for lower electronic states, in the DFT code, 13 runs (107 to 161 atoms): 22 to 44 s each on one H100.", "RPBE stresses of the perfect crystal, for its lattice, in the DFT code (1 atoms): 5 s on 16 vCPUs (AMD EPYC).", "RPBE single point, with a search for lower electronic states, in the DFT code, 12 runs (107 to 161 atoms): 24 to 46 s each on one H100.", "RPBE single point, with a search for lower electronic states, in the DFT code (160 atoms): 27 s on one H200.", "r²SCAN relaxations of forms, paths and saddles in the DFT code, 6 runs (107 to 108 atoms): 295 to 704 s each on 8 vCPUs (AMD EPYC 9755, Intel Xeon 6975P-C).", "r²SCAN single point, with a search for lower electronic states, in the DFT code (108 atoms): 37 s on one H200."]}